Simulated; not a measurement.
{"formula": "Pd(AsF6)2", "space_group": "P-1", "property": "lattice thermal conductivity", "of": {"temperature_K": 300}, "method": {"name": "the phonons' Boltzmann equation with three-phonon, four-phonon and isotope scattering, and wave-like tunnelling between branches, on forces from r²SCAN+rVV10", "program": "The DFT code, phono3py 4.13 and FourPhonon 1.3, with our own scripts for the force constants", "known_error": "Our test against measurement left out runs that failed such a check."}, "notes": ["The crystal is taken as perfectly ordered, and any mixing of its elements on one kind of site, as in a solid solution, would usually lower the conductivity, and greatly if their masses differ widely.", "An element's sites are numbered in the order in which the structure lists them.", "Wavevectors q are in the reciprocal axes of the conventional cell.", "The remaining notes are on the crystal's structure and ground state.", "A crystal with this formula and space group has been made, but this one began from another, predicted structure, and needn't have the same arrangement of atoms."], "caution": "Some of these results are doubtful; see the notes after them.", "structure": {"cell": {"a": 5.056, "b": 5.065, "c": 8.264, "alpha": 86.21, "beta": 76.09, "gamma": 68.38}, "sites": [["Pd", "1a", 0, 0, 0], ["As", "2i", 0.4746, 0.7658, 0.2693], ["F", "2i", 0.2821, 0.2011, 0.9362], ["F", "2i", 0.238, 0.7152, 0.4391], ["F", "2i", 0.2898, 0.1808, 0.6335], ["F", "2i", 0.26, 0.7094, 0.1282], ["F", "2i", 0.2783, 0.1189, 0.2596], ["F", "2i", 0.3293, 0.59, 0.7641]], "relaxed_in": "r²SCAN+rVV10", "starting_structure": "a guess, made by putting other elements into another crystal's structure, and relaxing or resizing it with learned potentials"}, "values": {"conductivity_W_per_m_K": null}, "ground_state": {"method": "r²SCAN+rVV10", "program": "dft", "energy_above_hull_meV_per_atom": 46, "magnetic_order": "none"}, "notes_on_the_results": {"notes": ["The conductivity isn't settled, since much of the heat would pass by tunnelling between modes, which this method overestimates in a crystal of weakly bound layers, chains or molecules.", "The solution itself came to 0.99 W/(m K), as a mean over directions. That and the figures below may be far off, and count as no values. The force constants were fitted to the forces in 142 randomly displaced supercells, with Born charges found by perturbation theory with r²SCAN.", "By direction, the solution came to 1.71 W/(m K) along a, 0.69 along b and 0.71 along c, and its principal values are 0.52, 0.71 and 1.73. The lowest lies 44° from the normal to a and c. The lowest isn't settled, since much of it is tunnelling between modes, which this method overestimates across weakly bound layers or chains. The middle principal value, 0.71, may be too high, since 38% of it is tunnelling between modes, which this method overestimates across weakly bound chains or molecules.", "The heat capacity is 2.52 MJ/(m³ K). In displacements as large as classical thermal motion's, the cubic forces are 15% of the harmonic ones. The strongest bonds set that figure, which says little of a loosely held atom. Over all the modes, most of which carry little heat, the phonons' widths are on average 4.6% of their frequencies, and would be 2.5% without four-phonon scattering. Four-phonon collisions make 30% of the scattering of those that carry the heat.", "Half of the heat is carried by phonons below 40 cm⁻¹, and nine tenths below 326, in a spectrum that reaches 781 and whose widest gap runs from 563 to 651. Half is carried by free paths of over 4.3 nm, in modes that hold 1.8% of the heat capacity. Half is carried by phonons that are faster than 1.7 km/s, and half by those that live longer than 2.3 ps. These medians follow whichever modes still carry the heat, so more scattering can raise them.", "By frequency, in steps of 50 cm⁻¹ from zero, the shares of the heat are 58, 17, 4, 3, 3, 3, 5, 2 and 1%, with 4% above 450. By branch, counted from the lowest at each wavevector, the first 6 carry 20, 22, 25, 3, 2 and 2%, and the other 39 together 27%.", "These are the 8 modes with the largest shares of the heat on this mesh of 567 wavevectors, each with its number of equivalent wavevectors, its frequency, speed and lifetime, and their joint share: branch 3 at q = (1/9, 0, 0), ×2, 31 cm⁻¹, 3.8 km/s, 12 ps, 3.6%; branch 3 at q = (1/9, 0, 1/7), ×2, 33 cm⁻¹, 3.7 km/s, 8.0 ps, 2.1%; branch 3 at q = (0, 0, 1/7), ×2, 17 cm⁻¹, 3.0 km/s, 12 ps, 1.6%; branch 1 at q = (1/9, 0, 0), ×2, 12 cm⁻¹, 2.0 km/s, 17 ps, 1.3%; branch 3 at q = (0, 1/9, 0), ×2, 18 cm⁻¹, 2.6 km/s, 8.9 ps, 1.2%; branch 3 at q = (1/9, 1/9, 1/7), ×2, 29 cm⁻¹, 3.5 km/s, 5.2 ps, 1.2%; branch 2 at q = (1/9, 0, 1/7), ×2, 19 cm⁻¹, 2.3 km/s, 12 ps, 1.2%; branch 2 at q = (1/9, 0, 0), ×2, 14 cm⁻¹, 2.0 km/s, 14 ps, 1.1%. The modes nearest Γ also stand for the longer waves that the mesh misses, so their shares, and those of the lowest frequencies, depend on the mesh. The four-phonon rates are sampled at random, so the lifetime and share of a mode that is scattered mostly that way can be far off.", "It would be 48% higher without four-phonon scattering, the same with one isotope of each element, and 1% lower by relaxation times, which treat every collision as resisting the flow. Tunnelling between modes gives 26% of it, or 0.25 W/(m K), which is left out of the shares of the heat above. Our own correction for the longest sound waves, which phono3py's mesh samples poorly, gives 8% of the conductivity. In grains of 100 nm, whose walls scatter every phonon, it is 0.92 W/(m K), or 93% as much. That includes 0.25 W/(m K) of tunnelling, which was calculated again with the walls' scattering added to the modes' widths. Of the heat in those grains, tunnelling aside, half is carried below 44 cm⁻¹ and nine tenths below 333, and the lowest three branches carry 63%. Tunnelling isn't calculated again for the mean values without four-phonon scattering and with one isotope of each element, but is held at 0.25 W/(m K).", "By the fitted force constants, the lowest optical mode at Γ is 70 cm⁻¹, moving the atoms mostly along a, with 69% of its kinetic energy on F (22% on F5 and 18% on F2) and 31% on As; and the lowest mode of the waves that double the cell, at q = (0, 0, 1/2), is 18 cm⁻¹, moving the atoms mostly along a, with 46% of its kinetic energy on F, 30% on As and 24% on Pd. Under 40 cm⁻¹ the fit can be off by tens of cm⁻¹, and can hide a weak instability. A mode can be low because its atoms are heavy, so these shares needn't show which atom is held most loosely.", "At 300 K its phonons are strongly damped. Heat then also shifts their frequencies, which is left out, and can change the value by a third or more.", "A separate calculation of its harmonic spectrum, by frozen waves, found no imaginary mode at its own wavevectors.", "The remaining notes are on the crystal's structure and ground state.", "The crystal lies 46 meV per atom above another structure of this formula, one from our own calculations in space group P-1 too, with much the same sites but 4% smaller in volume.", "In our tests on compounds of Rh, Ir, Pd, Pt or Au with oxygen or a halogen, so narrow a gap in r²SCAN+rVV10 was typically 45 to 65% narrower than HSE06's, which may itself be too wide."]}, "run_times": {"this_property": ["Drawing of randomly displaced supercells: 3 s on 4 vCPUs (Intel Xeon).", "r²SCAN+rVV10 single point, 146 runs: from 6 s (45 atoms, 12 k-points) to 54 s (75 atoms, 3×3×3 k-mesh) on 16 vCPUs, summing to 41 min.", "r²SCAN DFPT permittivity and Born charges with their ground state (15 atoms, 120 k-points, further k-points of its own for the field's response): 37 s on 16 vCPUs (Intel Xeon).", "phono3py and FourPhonon, phonon Boltzmann transport with three-phonon scattering and randomly sampled four-phonon processes, after a fit of force constants to given forces (15 atoms, 567 three-phonon q-points): 13 min on 16 vCPUs (Intel Xeon).", "Together these used 15 vCPU-hours."]}}